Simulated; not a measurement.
{"material": "Fm-3m ThSe(100) on P-3m1 AgBiS₂(0001)", "family": "metals on semiconductors and insulators", "design": {"substrate": "AgBiS2", "film": "ThSe", "fit": 1}, "method": "Our DFT code. r²SCAN+rVV10 with PAW at 480 eV and a dipole correction, on two stoichiometric slabs that meet at one interface, in vacuum. A metal's slab is about 12 Å thick, and another's about 18 to 22 Å, or less in the densest crystals. The learned potential PET-MAD, with D3, thins the strained film, relaxes each slab's far face, and searches the placings of a few stored endings. It moves a magnetic metal, and some other magnets, only as a whole, and those thin as a usual metal does. For up to three pairs of endings, DFT then relaxes up to 6 Å on each side of the interface, with the rest of the film rigid, and the same atoms of each slab alone. The values are those of the pair with the highest work of separation less the cost of its two cuts, which is the potential's less what the bare slabs gain in DFT. Band edges are the unstrained bulk crystals' in HSE06, plus spin–orbit shifts from r²SCAN in VASP where an element is as heavy as Cu (in a magnet, only with Se, Br, Te or I). They are lined up by the atoms' potentials in each slab's middle, and followed to the interface along any field there. Where a metal's carriers enter r²SCAN's own bands, they are read just behind the relaxed atoms. The crystals were relaxed once beforehand in VASP's r²SCAN+rVV10, and PET-MAD ranked their faces.", "check_against_measurements": {"summary": "The barriers were compared with published measurements on 249 pairs, whatever face was measured and with a pair's two barriers related by its measured gap, and were 0.45 eV off for electrons and 0.53 for holes (root mean square), with the largest misses on wide gaps. Their differences between two substrates under one metal beat predicting none, though for electrons only narrowly without the gaps of over 5 eV, but those between two metals on one substrate didn't: they were 0.44 eV off against 0.38, though 70% of those measured at 0.2 eV or more had the right sign. The works were compared with those of 62 pairs, mostly from liquid drops on ceramics or glass and then raised by 28% (the median by which the solid metals' calculated surface energies exceed their liquids' measured surface tensions), and were 0.76 J/m² too high on average, most of all on nitrides, SiC and diamond, and their differences were worse than predicting none (1.04 against 0.54 J/m²). The dipole is unchecked. Where two metals' barriers were calculated to differ by 0.65 eV or more, the measured difference was typically a third of that, so a ranking of metals is the calculation's, and may not hold in real contacts. The 25 electron barriers that were calculated at 0.6 eV or less, with 1.5 eV or more for holes, were 0.5 eV too low on average. About a fifth of the library was added after this comparison: most of its magnets, ordered alloys and semimetals, every crystal of over 24 atoms, and those with Pr, Nd or a noble gas. Eleven electron barriers with those metals, seven of them Cr's, were then 0.77 eV off, or 0.43 without Cr on BN, which was 2.2 eV too low. Three more were stopped unfinished.", "properties": {"electron barrier": {"bar": "missed, with an error in a change of substrate of 0.63 eV, against a bar of 0.40 and 1.31 for predicting no change", "least_change_taken_as_resolved": "0.65 eV"}, "hole barrier": {"bar": "missed, with an error in a change of substrate of 0.80 eV, against a bar of 0.40 and 1.71 for predicting no change", "least_change_taken_as_resolved": "0.8 eV"}}, "failed": {"a barrier's change between two metals on one substrate": "an error of 0.44 eV, against a bar of 0.40 and 0.38 for predicting no change", "work of separation": "an error in a change of 1.04 J/m², against a bar of 0.45 and 0.54 for predicting no change"}}, "known_limit": "Against measurements of liquid metals on crystals with a gap, this method's works of separation did worse than predicting no change. They are those of ideal, clean faces, and can be many times the measured ones, above all on diamond, SiC and nitrides.", "no_result": "The band edges of bulk AgBiS₂ couldn't be calculated, so no DFT was run on the interface. The electrons did not reach self-consistency.", "run_times": ["r²SCAN+rVV10 potentials and edges of a bulk crystal in our DFT code (12 atoms): 5 s on 16 vCPUs (AMD EPYC).", "HSE06 band edges of a bulk crystal in our DFT code (12 atoms): 21 s on 16 vCPUs (Intel Xeon).", "a step, with no result: 388 s on 16 vCPUs (AMD EPYC).", "structure search with the learned potential PET-MAD and D3 (184 atoms): 354 s on 16 vCPUs (AMD EPYC)."]}